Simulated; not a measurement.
{"formula": "FrSbF6", "space_group": "R-3", "property": "effective masses", "method": {"name": "r²SCAN without spin–orbit coupling or phonons, as the bare bands' conductivity masses, averaged over each edge's carriers at 300 K", "program": "The DFT code and BoltzTraP2 26.3.1"}, "notes": ["A carrier's mass is the harmonic mean over directions.", "The distance to the next band is the least at one k-point, among the states within 0.1 eV of the edge.", "Spin–orbit coupling on its heavy atoms can change the masses markedly.", "Coordinates of k are in the reciprocal axes of the conventional cell.", "The remaining notes are on the crystal's structure and ground state.", "Nearly all the compounds of Fr from which the hull is built are copies of like elements' compounds, so a missing competing phase is likelier than usual.", "The gap of a halide in r²SCAN is typically 25 to 35% too narrow, by our tests.", "With spin–orbit coupling a gap in r²SCAN is usually too narrow, so it needn't be nearer the real one than the gap without."], "caution": "Some of these results are doubtful; see the notes after them.", "values": {"electron_mass_mₑ": 0.77, "electron_masses_by_direction_mₑ": {"in the ab plane": 0.74, "along c": 0.84}, "electron_density_of_states_mass_mₑ": 0.75, "effective_density_of_conduction_states_at_300_K_per_cm3": 1.6e+19, "conduction_bottom_at": "Γ", "distance_to_the_next_conduction_band_eV": 4.28, "hole_mass_mₑ": 15, "hole_masses_by_direction_mₑ": {"in the ab plane": 13, "along c": 24}, "hole_density_of_states_mass_mₑ": 32, "effective_density_of_valence_states_at_300_K_per_cm3": 4.6e+21, "valence_top_at": "zone-boundary point k = (0.5, 0, 0.5)", "distance_to_the_next_valence_band_eV": 0.0}, "structure": {"cell": {"a": 7.986, "c": 8.267}, "sites": [["Fr", "3a", 0, 0, 0], ["Sb", "3b", 0, 0, 0.5], ["F", "18f", 0.0484, 0.2121, 0.6344]], "relaxed_in": "r²SCAN", "starting_structure": "a guess, made by putting other elements into another crystal's structure, with its cell estimated from like compounds, by learned potentials and a fit to DFT's volumes"}, "ground_state": {"method": "r²SCAN", "program": "dft", "energy_above_hull_meV_per_atom": 0, "magnetic_order": "none"}, "notes_on_the_results": {"on_the_method": {"known_error": "We have no test on bands as narrow as its holes', whose masses depend strongly on the functional, and whose real carriers often hop as small polarons, while in our tests the electrons' masses of 12 semiconductors were 8% off HSE06's."}}, "run_times": {"this_property": ["r²SCAN single point with band energies, 2 runs (8 atoms, 81 k-points): 8 s (bands at 59 k-points) and 21 s (bands at 139 k-points) on 4 vCPUs.", "r²SCAN single point with band energies, 3 runs (8 atoms, 81 k-points): from 6 s (bands at 320 k-points) to 12 s (bands at 300 k-points) on 16 vCPUs, summing to 24 s.", "BoltzTraP2, band interpolation and Boltzmann transport (8 atoms, 6 bands, 458 irreducible k-points): 8 s on 4 vCPUs (AMD EPYC).", "Together these used 8.9 vCPU-minutes."]}}